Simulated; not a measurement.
{"title": "Electromigration barriers: the Si vacancy in TaSi2", "crystal": {"formula": "TaSi2", "structure": "C40", "space group": "P6_222 (180)", "r²SCAN conventional cell's edges in Å, and its angles": [4.777, 4.777, 6.557, 90.0, 90.0, 120.0]}, "method": "Plane-wave PAW DFT in our DFT code, in a periodic cell of 162 sites, at the perfect crystal's lattice at 0 K, with no spin–orbit coupling or zero-point energy. The learned potential PET-MAD proposed the starting structures, and gives none of the values. Structures and vibrations are r²SCAN's, without spin, with 0.25 eV of Gaussian smearing and k-points about 0.25 Å⁻¹ apart. Energies are single points on an interpolated mesh that is three times as fine, extrapolated from 0.15 eV of smearing to none, each with a search for lower electronic and magnetic states at 0.25 Å⁻¹. PBEsol and RPBE take those structures, scaled to their own volumes of the crystal. The smooth cutoff's middle is 360 eV in r²SCAN and 360 eV in the others. Each energy is corrected to zero pressure, by r²SCAN's stress and bulk modulus.", "lab_check": "This method missed its lab check. The main method differed from the measured values of 12 energies of vacancies' formation and migration by 12% on average; 5 elements' activation energies of self-diffusion by 3% on average; 5 elements' diffusion coefficients at high temperatures by a factor of 6.9 on average (all too low); 7 tracers' activation energies in compounds by 27% on average (5 too high); and 4 tracers' diffusion coefficients in compounds by a factor of 110 on average (all too low). Those are in Al, Co, Cu, Mo, MoSi2, Ni2Si, Ni3Al, NiAl, TiAl and W, and we found no firm value for Ru, Rh or Ir. Only the compounds' tracers were outside our limits. Compounds were taken as exactly stoichiometric, though a slight excess of one element can move their energies by more than these misses.", "our_tests": "In r²SCAN, in five or six crystals of high symmetry, cells of over twice the size moved 24 single defects' formation energies by 2% on average (0.13 eV at most), and 10 vacancies' barriers by 2% (0.08 eV). One of those cells' 9 searches for an interstitial missed its lowest form, by 0.2 eV. Denser k-points moved such energies by under 1% on average, and prefactors by up to threefold. A second search, on another potential, repeated 20 of 20 defects' barriers, and VASP's single points differed on 13 by under 1% on average (0.04 eV at most). A search can still miss a lower form or route. ", "about": "As this defect travels it carries 1 Si atom the other way. A migration barrier is the highest saddle of the lowest route found on which the defect advances without end, over the lowest form that has the same atoms, which needn't lie on that route. How much it carries depends on its number too, so the activation energy adds its formation energy, with atoms taken from or given to the bulk. That is an effective energy at 300 °C, with the chemical potentials that the bulk's single defects set at the exact composition. Rates are from classical harmonic transition-state theory, with the forms in equilibrium with each other, and are poor for barriers under about 0.15 eV. All methods use r²SCAN's vibrations of all the free atoms, in which any mode under 1.0 THz counts as that, but for a saddle's unstable one. Diffusion is that of a walk on the listed hops. A hop with no prefactor of its own takes that of r²SCAN's limiting one, and a form with no vibrations of its own takes the entropy of r²SCAN's lowest. The walk's count of parallel paths can be threefold off. The temperatures stand for a working chip, an accelerated test and the hottest step in making its wiring, at zero pressure. The current's force isn't calculated here. Lengths are in Å, volumes in Å³, charges in e and moments in μB. Directions have three indices. Bader charges are rough, and are left out where the program found their basins unstable.", "search": {"about": "The potential tried hops of near atoms of either element into an empty site, and of two in a chain where one alone fell back. The defect had to stay within about 5 Å across, with at most three further misplaced atoms or empty sites. It sought no saddle over 7 eV. r²SCAN screened the likely hops by single points, and refined the lowest routes by climbing-image elastic bands.", "on the potential": {"forms": 22, "elastic bands": 14}, "in r²SCAN": {"single points": 6, "relaxations": 1, "elastic bands": 3}}, "effective formation energy of its lowest form, eV": {"r²SCAN": 2.0, "PBEsol": 2.1, "RPBE": 1.77, "spread": "0.32 eV, or 16% of their mean size"}, "supercell": [[0.0, 0.0, -13.1139], [-7.1649, -12.41, 0.0], [-14.3298, 0.0, 0.0]], "perfect crystal, in r²SCAN": {"Si": {"mean Bader charge": -0.47, "mean Bader volume": 14.7}, "Ta": {"mean Bader charge": 0.94, "mean Bader volume": 13.8}}, "forms, with energies over each method's lowest": [{"form": 1, "energy, eV": {"r²SCAN": 0.0, "PBEsol": 0.0, "RPBE": 0.0}, "in r²SCAN": {"parts": [{"part": "Si vacancy", "neighbours": {"Si": "2 at 2.44, 1 at 2.52, 2 at 2.68, 2 at 3.09", "Ta": "2 at 2.65, 2 at 2.77, 1 at 2.90"}, "neighbours in the perfect cell": {"Si": "2 at 2.55, 1 at 2.62, 2 at 2.83, 2 at 3.15", "Ta": "2 at 2.60, 2 at 2.72, 1 at 2.83"}, "neighbours' mean Bader charges": {"Si": -0.49, "Ta": 0.95}}], "structure": {"elements, in order": "Si107Ta54", "positions": [[-15.5847, -4.7915, -1.0868], [-13.0272, -4.8287, -5.3784], [-14.2101, -6.8784, -3.2928], [-10.7376, -7.5651, -1.1152], [-13.1454, -7.5652, -5.4415], [-11.9417, -5.4388, -9.8354], [-15.5783, -4.7953, -7.6483], [-13.0698, -4.7853, -12.0167], [-14.3292, -6.9642, -9.8376], [-10.6946, -7.6119, -7.6512], [-13.1886, -7.6118, -12.0197], [-7.1752, -5.4617, -3.2819], [-10.8562, -4.8288, -1.1784], [-8.2987, -4.7916, -5.4702], [-9.6733, -6.8784, -3.2639], [-5.9148, -7.6178, -1.0894], [-8.4361, -7.6106, -5.4432], [-7.1691, -5.4486, -9.8366], [-10.8134, -4.7853, -7.6541], [-8.3048, -4.7953, -12.0224], [-9.554, -6.9643, -9.8332], [-5.9147, -7.6179, -7.6502], [-8.4212, -7.6192, -12.0218], [-9.5623, -1.3221, -3.2829], [-13.1937, -0.6598, -1.0965], [-10.6894, -0.6599, -5.4605], [-11.9416, -2.9304, -3.2784], [-8.3162, -3.4862, -1.0804], [-10.8297, -3.5188, -5.4257], [-9.5587, -1.3137, -9.8319], [-13.1917, -0.6579, -7.6513], [-10.6914, -0.6579, -12.0196], [-11.9416, -2.8247, -9.8354], [-8.3055, -3.4796, -7.6498], [-10.803, -3.5053, -12.0561], [-16.708, -5.4616, -3.2752], [-6.034, -4.7938, -1.0934], [-3.5193, -4.7939, -5.4637], [-4.7767, -6.9637, -3.2785], [-15.4471, -7.6105, -1.1137], [-17.9684, -7.6178, -5.4676], [-16.7141, -5.4486, -9.8342], [-6.0318, -4.7893, -7.6493], [-3.5216, -4.7892, -12.0215], [-4.7767, -6.9643, -9.8354], [-15.462, -7.6193, -7.649], [-17.9685, -7.6178, -12.0207], [-4.7766, -1.3155, -3.2785], [-8.4222, -0.6571, -1.0937], [-5.9121, -0.6556, -5.4629], [-7.1729, -2.838, -3.2723], [-3.5235, -3.4799, -1.0945], [-6.0298, -3.48, -5.4626], [-4.7767, -1.3085, -9.8354], [-8.4204, -0.6552, -7.6495], [-5.913, -0.6552, -12.0202], [-7.1655, -2.828, -9.8336], [-3.5211, -3.4816, -7.6499], [-6.0323, -3.4816, -12.021], [-14.3358, -9.5662, -3.2756], [-17.9694, -8.925, -1.0946], [-15.4547, -8.918, -5.4628], [-16.7197, -11.1015, -3.2802], [-13.0821, -11.7554, -1.0904], [-15.5814, -11.7536, -5.4623], [-14.3286, -9.5827, -9.8334], [-17.9741, -8.9287, -7.6502], [-15.4656, -8.9229, -12.0245], [-16.7186, -11.0999, -9.8343], [-13.076, -11.75, -7.6483], [-15.5831, -11.7551, -12.0192], [-14.3207, -1.322, -3.274], [-3.6412, -0.6555, -1.094], [-1.131, -0.6571, -5.4632], [-2.3806, -2.8378, -3.2847], [-13.0536, -3.5186, -1.1313], [-15.5668, -3.486, -5.4767], [-14.3243, -1.3139, -9.839], [-3.6404, -0.6552, -7.6506], [-1.1331, -0.6551, -12.0213], [-2.3878, -2.8281, -9.8373], [-13.0803, -3.5053, -7.6148], [-15.5777, -3.4795, -12.0211], [-9.5472, -9.5661, -3.2814], [-13.2039, -8.9257, -1.0876], [-10.6793, -8.9257, -5.4691], [-11.9415, -11.1025, -3.2784], [-8.3017, -11.7536, -1.0946], [-10.8011, -11.7554, -5.4665], [-9.5546, -9.5827, -9.8375], [-13.1973, -8.9162, -7.6392], [-10.6858, -8.9161, -12.0317], [-11.9416, -11.0964, -9.8354], [-8.3, -11.7551, -7.6517], [-10.8071, -11.75, -12.0225], [-19.1064, -9.579, -3.2785], [-8.4283, -8.918, -1.0942], [-5.9136, -8.9252, -5.4624], [-7.1633, -11.1015, -3.2767], [-17.8548, -11.7555, -1.0915], [-20.3582, -11.7556, -5.4655], [-19.1065, -9.5842, -9.8354], [-8.4176, -8.923, -7.6463], [-5.9091, -8.9286, -12.0206], [-7.1645, -11.0999, -9.8366], [-17.8536, -11.7559, -7.6469], [-20.3594, -11.7558, -12.0239], [-15.5253, -6.2088, -5.4655], [-13.1528, -6.1985, -1.0488], [-11.9416, -8.3468, -3.2784], [-15.516, -6.2068, -12.0251], [-13.1409, -6.2017, -7.6603], [-11.9416, -8.2738, -9.8355], [-10.7304, -6.1987, -5.5082], [-8.3578, -6.2088, -1.0915], [-7.1691, -8.2682, -3.2773], [-10.7423, -6.2016, -12.0103], [-8.3673, -6.2069, -7.6457], [-7.1645, -8.2746, -9.8379], [-13.1316, -2.0576, -5.4634], [-10.7514, -2.0577, -1.0937], [-9.5131, -4.1246, -3.2789], [-13.1333, -2.0685, -12.029], [-10.75, -2.0685, -7.6419], [-9.5534, -4.134, -9.8393], [-5.9639, -6.2032, -5.4651], [-3.5894, -6.203, -1.0919], [-16.7138, -8.2681, -3.2797], [-5.9676, -6.2041, -12.018], [-3.5857, -6.2042, -7.6528], [-16.7187, -8.2746, -9.8329], [-8.362, -2.0698, -5.4649], [-5.9697, -2.0687, -1.0925], [-4.7766, -4.1403, -3.2785], [-8.3607, -2.0672, -12.0173], [-5.9711, -2.0682, -7.6508], [-4.7767, -4.1392, -9.8354], [-17.9078, -10.3362, -5.4641], [-15.5302, -10.3449, -1.0915], [-7.1661, 0.0002, -3.2784], [-17.9099, -10.3386, -12.0207], [-15.525, -10.3412, -7.6486], [-7.1655, -0.0002, -9.8332], [-3.5836, -2.0687, -5.4646], [-1.1914, -2.0696, -1.0921], [-14.3701, -4.1244, -3.278], [-3.5823, -2.0681, -12.02], [-1.1927, -2.0672, -7.6536], [-14.3298, -4.134, -9.8316], [-13.1311, -10.3353, -5.458], [-10.752, -10.3351, -1.0989], [-2.3872, 0.0002, -3.2785], [-13.1372, -10.3427, -12.0207], [-10.746, -10.3428, -7.6501], [-2.3879, -0.0003, -9.8376], [-8.3529, -10.345, -5.4654], [-5.9752, -10.3361, -1.0928], [-11.9415, -0.0141, -3.2784], [-8.3581, -10.3411, -12.0222], [-5.9733, -10.3387, -7.6501], [-11.9416, 0.0006, -9.8354]]}}}], "hops, with energies likewise": [{"hop": 1, "from form": 1, "to form": 1, "moves": ["Si goes 2.54 Å along about ⟨210⟩, from Si's site to Si's site"], "saddle, eV": {"r²SCAN": 0.49, "PBEsol": 0.52, "RPBE": 0.47}, "r²SCAN Vineyard prefactor from form 1, THz": 4.1}, {"hop": 2, "from form": 1, "to form": 1, "moves": ["Si goes 2.41 Å along about ⟨120⟩, from Si's site to Si's site"], "saddle, eV": {"r²SCAN": 0.68, "PBEsol": 0.69, "RPBE": 0.67}}, {"hop": 3, "from form": 1, "to form": 1, "moves": ["Si goes 2.34 Å along about ⟨1-12⟩, from Si's site to Si's site"], "saddle, eV": {"r²SCAN": 0.91, "PBEsol": 0.88, "RPBE": 0.81}, "r²SCAN Vineyard prefactor from form 1, THz": 7.0}], "directions": {"in the basal plane": {"the hops in one period of r²SCAN's route, each in some orientation and sense": [1, 1], "limiting hop": {"r²SCAN": 1, "PBEsol": 1, "RPBE": 1}, "migration barrier, eV": {"r²SCAN": 0.49, "PBEsol": 0.52, "RPBE": 0.47, "spread": "0.06 eV, or 11% of their mean size"}, "activation energy, with its formation, eV": {"r²SCAN": 2.49, "PBEsol": 2.62, "RPBE": 2.24, "spread": "0.38 eV, or 15% of their mean size"}, "r²SCAN migration volume": 2.1, "rates": {"r²SCAN unstable mode, i THz": 2.1, "r²SCAN Vineyard prefactor from form 1, in the fixed cell, THz": 4.1, "prefactor with thermal expansion, as used, THz": 8.6, "log10 of the passages over one such saddle each way, per second, over the number of defects in the lowest form": {"100 °C": {"r²SCAN": 6.3, "PBEsol": 5.9, "RPBE": 6.6, "spread": 0.7}, "300 °C": {"r²SCAN": 8.6, "PBEsol": 8.3, "RPBE": 8.8, "spread": 0.5}, "400 °C": {"r²SCAN": 9.3, "PBEsol": 9.0, "RPBE": 9.4, "spread": 0.4}}}, "log10 of the defect's own diffusion coefficient at 300 °C, in cm²/s": {"r²SCAN": -6.9, "PBEsol": -7.2, "RPBE": -6.7}, "limiting saddle, in r²SCAN": {"moving atoms": [{"element": "Si", "off the straight line": 0.32, "neighbours": {"Si": "1 at 2.36, 1 at 2.46", "Ta": "1 at 2.52, 1 at 2.54, 1 at 2.58, 1 at 2.81"}, "Bader charge": -0.59, "Bader volume": 17.3}], "structure": {"elements, in order": "Si107Ta54", "positions": [[-15.5614, -4.8087, -1.0979], [-13.0374, -4.7528, -5.4677], [-13.3886, -6.3305, -3.6127], [-10.7243, -7.5852, -1.1052], [-13.1989, -7.6857, -5.5296], [-11.942, -5.4393, -9.8347], [-15.5781, -4.8028, -7.6427], [-13.072, -4.7884, -12.0122], [-14.3313, -6.9703, -9.8356], [-10.6936, -7.611, -7.6466], [-13.1986, -7.6176, -12.0145], [-7.1747, -5.4552, -3.2764], [-10.8604, -4.8269, -1.1857], [-8.3069, -4.7973, -5.465], [-9.6511, -6.8807, -3.2579], [-5.9119, -7.6185, -1.0865], [-8.4423, -7.6062, -5.4442], [-7.1692, -5.4478, -9.8315], [-10.81, -4.7908, -7.643], [-8.3069, -4.7952, -12.0163], [-9.5563, -6.9641, -9.8315], [-5.915, -7.6186, -7.6456], [-8.4217, -7.6195, -12.0164], [-9.5562, -1.3171, -3.2761], [-13.1911, -0.6539, -1.0873], [-10.6878, -0.6574, -5.4561], [-11.9285, -2.8865, -3.2617], [-8.312, -3.4871, -1.0732], [-10.8208, -3.5195, -5.4162], [-9.5597, -1.3145, -9.8252], [-13.1935, -0.6554, -7.6452], [-10.6907, -0.655, -12.012], [-11.9328, -2.8233, -9.8399], [-8.3044, -3.4844, -7.6443], [-10.8021, -3.5087, -12.0534], [-16.6476, -5.5138, -3.2622], [-6.031, -4.7919, -1.0879], [-3.5052, -4.8041, -5.4487], [-4.7705, -6.9576, -3.2764], [-15.4146, -7.5845, -1.1815], [-17.9703, -7.6167, -5.467], [-16.7151, -5.4486, -9.831], [-6.0303, -4.7933, -7.6452], [-3.5213, -4.7906, -12.0165], [-4.7754, -6.9643, -9.8316], [-15.4635, -7.6245, -7.6442], [-17.9669, -7.6156, -12.0168], [-4.7799, -1.3176, -3.2732], [-8.4191, -0.6549, -1.0854], [-5.9157, -0.6638, -5.4596], [-7.1703, -2.8378, -3.2679], [-3.5206, -3.4883, -1.0886], [-6.0314, -3.4861, -5.4566], [-4.778, -1.3121, -9.8325], [-8.4198, -0.6563, -7.6431], [-5.9135, -0.6558, -12.0169], [-7.166, -2.8294, -9.829], [-3.5232, -3.4881, -7.6443], [-6.0338, -3.482, -12.0155], [-14.3406, -9.5299, -3.2635], [-17.9634, -8.9242, -1.0754], [-15.457, -8.9009, -5.425], [-16.7172, -11.0946, -3.2771], [-13.0812, -11.7557, -1.0885], [-15.5846, -11.7552, -5.4585], [-14.3457, -9.5895, -9.8485], [-17.9706, -8.9287, -7.6466], [-15.4716, -8.9021, -12.0544], [-16.7155, -11.0993, -9.8271], [-13.078, -11.76, -7.6466], [-15.5824, -11.7547, -12.014], [-14.3245, -1.296, -3.2699], [-3.6417, -0.6583, -1.0906], [-1.1369, -0.6532, -5.4647], [-2.4039, -2.8348, -3.2759], [-13.0536, -3.5077, -1.1142], [-15.5948, -3.4838, -5.4772], [-14.3285, -1.3108, -9.8361], [-3.6406, -0.6586, -7.6495], [-1.1341, -0.656, -12.0176], [-2.3885, -2.8299, -9.834], [-13.0801, -3.4706, -7.6583], [-15.5836, -3.4845, -12.0235], [-9.5381, -9.5717, -3.2749], [-13.2122, -8.9068, -1.1071], [-10.6693, -8.9346, -5.4758], [-11.9467, -11.1086, -3.2732], [-8.3018, -11.7517, -1.0901], [-10.805, -11.7607, -5.4662], [-9.5548, -9.5822, -9.8352], [-13.1974, -8.9588, -7.6827], [-10.6869, -8.9214, -12.028], [-11.944, -11.1018, -9.8383], [-8.3024, -11.7551, -7.6493], [-10.8078, -11.7538, -12.0194], [-19.1035, -9.5727, -3.2686], [-8.4243, -8.9193, -1.0879], [-5.914, -8.9257, -5.4563], [-7.1627, -11.092, -3.2721], [-17.8534, -11.7543, -1.0848], [-20.3582, -11.7501, -5.4596], [-19.1082, -9.5829, -9.8296], [-8.419, -8.9239, -7.644], [-5.909, -8.9284, -12.0151], [-7.1655, -11.0994, -9.8322], [-17.8543, -11.7573, -7.6422], [-20.3591, -11.7543, -12.0165], [-15.4932, -6.2077, -5.4653], [-13.1404, -6.2013, -1.044], [-11.9011, -8.3657, -3.2848], [-15.5214, -6.2075, -12.0175], [-13.1361, -6.2051, -7.6631], [-11.9391, -8.277, -9.8381], [-10.7819, -6.213, -5.4761], [-8.3527, -6.2101, -1.0851], [-7.1724, -8.2619, -3.2753], [-10.7484, -6.2025, -12.013], [-8.3651, -6.2091, -7.6447], [-7.1652, -8.2731, -9.8328], [-13.1351, -2.0655, -5.4539], [-10.7444, -2.0527, -1.0835], [-9.5091, -4.115, -3.2691], [-13.1339, -2.0676, -12.0226], [-10.749, -2.0733, -7.6334], [-9.5551, -4.1361, -9.8325], [-5.9714, -6.2057, -5.46], [-3.5884, -6.2021, -1.086], [-16.7622, -8.2942, -3.271], [-5.9714, -6.2047, -12.014], [-3.582, -6.2044, -7.6472], [-16.7183, -8.2754, -9.8341], [-8.3637, -2.0739, -5.461], [-5.9659, -2.0718, -1.0866], [-4.7713, -4.1474, -3.276], [-8.3627, -2.0694, -12.0108], [-5.9708, -2.0742, -7.6467], [-4.7781, -4.1398, -9.832], [-17.9093, -10.3366, -5.4615], [-15.5281, -10.3548, -1.0868], [-7.1666, 0.0097, -3.2757], [-17.9101, -10.3398, -12.0113], [-15.5253, -10.3403, -7.6378], [-7.1673, -0.0042, -9.8303], [-3.5921, -2.0691, -5.4634], [-1.194, -2.0659, -1.0894], [-14.3777, -4.0383, -3.2792], [-3.5845, -2.0695, -12.0168], [-1.1935, -2.068, -7.6511], [-14.3336, -4.1338, -9.8338], [-13.1373, -10.3461, -5.4571], [-10.7482, -10.342, -1.0912], [-2.3887, 0.0011, -3.2747], [-13.1377, -10.3415, -12.024], [-10.7487, -10.3463, -7.6526], [-2.3895, -0.0006, -9.835], [-8.3506, -10.3447, -5.4628], [-5.9783, -10.3363, -1.0862], [-11.9407, -0.0104, -3.2749], [-8.3581, -10.3416, -12.017], [-5.973, -10.3386, -7.6466], [-11.9419, 0.0022, -9.8292]]}}}, "along c": {"the hops in one period of r²SCAN's route, each in some orientation and sense": [3, 1, 3, 3], "limiting hop": {"r²SCAN": 3, "PBEsol": 3, "RPBE": 3}, "migration barrier, eV": {"r²SCAN": 0.91, "PBEsol": 0.88, "RPBE": 0.81, "spread": "0.10 eV, or 12% of their mean size"}, "activation energy, with its formation, eV": {"r²SCAN": 2.91, "PBEsol": 2.97, "RPBE": 2.58, "spread": "0.39 eV, or 14% of their mean size"}, "r²SCAN migration volume": 2.3, "rates": {"r²SCAN unstable mode, i THz": 4.2, "r²SCAN Vineyard prefactor from form 1, in the fixed cell, THz": 7.0, "prefactor with thermal expansion, as used, THz": 16.0, "log10 of the passages over one such saddle each way, per second, over the number of defects in the lowest form": {"100 °C": {"r²SCAN": 0.9, "PBEsol": 1.4, "RPBE": 2.3, "spread": 1.4}, "300 °C": {"r²SCAN": 5.2, "PBEsol": 5.5, "RPBE": 6.1, "spread": 0.9}, "400 °C": {"r²SCAN": 6.4, "PBEsol": 6.6, "RPBE": 7.2, "spread": 0.8}}}, "log10 of the defect's own diffusion coefficient at 300 °C, in cm²/s": {"r²SCAN": -10.1, "PBEsol": -9.8, "RPBE": -9.2}, "limiting saddle, in r²SCAN": {"moving atoms": [{"element": "Si", "off the straight line": 0.18, "neighbours": {"Ta": "2 at 2.45", "Si": "2 at 2.47, 2 at 2.85"}, "Bader charge": -0.22, "Bader volume": 16.5}], "structure": {"elements, in order": "Si107Ta54", "positions": [[-15.6016, -4.7905, -1.0675], [-12.4247, -4.9735, -4.3713], [-14.248, -6.8754, -3.2882], [-10.7387, -7.5612, -1.1225], [-13.1602, -7.5034, -5.4544], [-11.942, -5.4394, -9.8415], [-15.5087, -4.8073, -7.6201], [-13.0696, -4.7884, -12.015], [-14.3278, -6.9596, -9.835], [-10.6778, -7.6333, -7.6751], [-13.1932, -7.6146, -12.0215], [-7.1798, -5.4572, -3.2859], [-10.8493, -4.8279, -1.154], [-8.2975, -4.7974, -5.4711], [-9.6337, -6.9215, -3.2757], [-5.9167, -7.6183, -1.0898], [-8.4085, -7.6306, -5.4569], [-7.1646, -5.4461, -9.8378], [-10.8324, -4.7893, -7.648], [-8.3037, -4.7959, -12.0236], [-9.5489, -6.9614, -9.8392], [-5.9073, -7.6247, -7.6491], [-8.4208, -7.6201, -12.0236], [-9.5558, -1.3141, -3.2802], [-13.1983, -0.6559, -1.0908], [-10.69, -0.6592, -5.4624], [-11.953, -2.8274, -3.2457], [-8.3235, -3.4881, -1.0924], [-10.8021, -3.4919, -5.497], [-9.5555, -1.3152, -9.8396], [-13.1889, -0.679, -7.6501], [-10.6911, -0.6595, -12.0169], [-11.9583, -2.8349, -9.8122], [-8.2987, -3.4846, -7.6518], [-10.8059, -3.5002, -12.0443], [-16.7243, -5.4497, -3.2702], [-6.041, -4.7938, -1.0922], [-3.5144, -4.7867, -5.456], [-4.7828, -6.9604, -3.2774], [-15.4535, -7.6121, -1.1068], [-17.9685, -7.6211, -5.4643], [-16.7066, -5.442, -9.8212], [-6.0258, -4.7937, -7.6492], [-3.5237, -4.7919, -12.0165], [-4.7709, -6.9612, -9.8326], [-15.4541, -7.625, -7.6506], [-17.9682, -7.6186, -12.0187], [-4.7819, -1.3142, -3.2803], [-8.4198, -0.6551, -1.0925], [-5.9088, -0.6522, -5.4644], [-7.1844, -2.8386, -3.274], [-3.5327, -3.4796, -1.0928], [-6.0308, -3.4833, -5.4636], [-4.7779, -1.3091, -9.8351], [-8.4196, -0.6565, -7.652], [-5.9136, -0.655, -12.0225], [-7.1643, -2.8269, -9.8352], [-3.5094, -3.4913, -7.6477], [-6.0332, -3.482, -12.0216], [-14.336, -9.5703, -3.2762], [-17.9689, -8.9258, -1.0936], [-15.45, -8.9271, -5.4663], [-16.7183, -11.1002, -3.2797], [-13.0835, -11.7556, -1.0918], [-15.5838, -11.7552, -5.4629], [-14.3274, -9.5842, -9.8341], [-17.9688, -8.9351, -7.6507], [-15.4663, -8.9266, -12.0224], [-16.7188, -11.1005, -9.8361], [-13.0754, -11.751, -7.6489], [-15.5838, -11.7558, -12.0203], [-14.3359, -1.3111, -3.2715], [-3.6496, -0.6549, -1.0934], [-1.1363, -0.6731, -5.4567], [-2.4041, -2.8239, -3.2857], [-13.0614, -3.5024, -1.0946], [-15.5072, -3.5304, -5.4668], [-14.3314, -1.3158, -9.8329], [-3.6393, -0.6598, -7.6527], [-1.1342, -0.6544, -12.0187], [-2.3889, -2.8293, -9.8329], [-13.0863, -3.5364, -7.5885], [-15.5842, -3.477, -12.0173], [-9.5532, -9.5736, -3.2866], [-13.2063, -8.9228, -1.092], [-10.6873, -8.9352, -5.4724], [-11.9457, -11.0983, -3.2782], [-8.3035, -11.752, -1.0933], [-10.8015, -11.7588, -5.4651], [-9.553, -9.5842, -9.84], [-13.1955, -8.9158, -7.6358], [-10.6895, -8.916, -12.0352], [-11.9438, -11.0968, -9.8377], [-8.296, -11.7652, -7.6503], [-10.8081, -11.749, -12.0238], [-19.1053, -9.5799, -3.2782], [-8.4338, -8.9215, -1.0949], [-5.9121, -8.935, -5.4622], [-7.1662, -11.1011, -3.2789], [-17.8537, -11.7564, -1.0906], [-20.361, -11.7778, -5.4685], [-19.1053, -9.5854, -9.834], [-8.412, -8.9358, -7.6498], [-5.9098, -8.929, -12.0214], [-7.1639, -11.1026, -9.8349], [-17.8524, -11.7559, -7.6501], [-20.3609, -11.7546, -12.0212], [-15.5765, -6.2434, -5.459], [-13.1542, -6.1944, -1.0537], [-11.9486, -8.3379, -3.2835], [-15.518, -6.2085, -12.021], [-13.1173, -6.2156, -7.6889], [-11.9476, -8.2698, -9.8354], [-10.6769, -6.2337, -5.5326], [-8.3625, -6.2099, -1.0954], [-7.1686, -8.274, -3.2747], [-10.7415, -6.2047, -12.0118], [-8.3535, -6.2107, -7.6553], [-7.1644, -8.2761, -9.838], [-13.1374, -2.0635, -5.4598], [-10.7452, -2.0578, -1.0884], [-9.5483, -4.1357, -3.2827], [-13.1334, -2.0663, -12.0186], [-10.7395, -2.0611, -7.6542], [-9.5527, -4.1336, -9.8379], [-5.9659, -6.2088, -5.4678], [-3.5948, -6.2057, -1.0897], [-16.7136, -8.2609, -3.2827], [-5.9689, -6.206, -12.0177], [-3.5719, -6.2085, -7.6424], [-16.7182, -8.2759, -9.8321], [-8.364, -2.073, -5.4665], [-5.9769, -2.0687, -1.0941], [-4.7878, -4.1363, -3.2749], [-8.3608, -2.0697, -12.0211], [-5.9672, -2.0702, -7.6489], [-4.7768, -4.137, -9.834], [-17.9099, -10.3434, -5.4628], [-15.5304, -10.3445, -1.0903], [-7.1677, 0.0012, -3.2798], [-17.9119, -10.3409, -12.0206], [-15.5233, -10.3486, -7.6522], [-7.1646, 0.0008, -9.8359], [-3.5813, -2.0718, -5.4678], [-1.2019, -2.0664, -1.0872], [-14.39, -4.09, -3.21], [-3.5852, -2.0692, -12.0184], [-1.1967, -2.0737, -7.6471], [-14.3326, -4.1313, -9.8447], [-13.1272, -10.3314, -5.4598], [-10.7557, -10.3343, -1.1001], [-2.3941, 0.0024, -3.2748], [-13.1379, -10.3429, -12.0243], [-10.7419, -10.3527, -7.6529], [-2.3902, 0.0012, -9.8388], [-8.3532, -10.3512, -5.4677], [-5.9743, -10.3395, -1.0937], [-11.9432, -0.0065, -3.2761], [-8.3593, -10.3419, -12.0225], [-5.968, -10.3471, -7.6484], [-11.9419, -0.0022, -9.8354]]}}}}, "for reference, copper's vacancy, calculated alike": {"migration barrier, eV": {"r²SCAN": 0.81, "PBEsol": 0.82, "RPBE": 0.69}, "activation energy, with its formation, eV": {"r²SCAN": 1.96, "PBEsol": 2.07, "RPBE": 1.68}}, "run_times": ["r²SCAN relaxation of the crystal, and its stresses in each functional, in our DFT code (9 atoms): 90 s on 16 vCPUs (AMD EPYC).", "r²SCAN relaxation in our DFT code (162 atoms): 30 s on 16 vCPUs (AMD EPYC).", "r²SCAN single point, with a search for lower electronic states, in our DFT code, 5 runs (161 to 162 atoms): 32 to 39 s each on one H200.", "PBEsol single point, with a search for lower electronic states, in our DFT code, 4 runs (161 to 162 atoms): 21 to 26 s each on one H200.", "RPBE single point, with a search for lower electronic states, in our DFT code, 5 runs (161 to 162 atoms): 20 to 24 s each on one H200.", "r²SCAN vibrations in our DFT code, 4 runs (161 to 162 atoms): 19 to 1,913 s each on one H200.", "search for forms and paths on a learned potential (161 atoms): 466 s on 16 vCPUs (Intel Xeon).", "r²SCAN single points on proposed structures in our DFT code (161 atoms): 24 s on one H200.", "r²SCAN relaxation in our DFT code (161 atoms): 14 s on one H200.", "r²SCAN climbing-image elastic band in our DFT code (161 atoms): 31 s on one H200.", "r²SCAN climbing-image elastic band in our DFT code, 2 runs (161 atoms): 33 to 35 s each on one H100.", "PBEsol single point, with a search for lower electronic states, in our DFT code (161 atoms): 20 s on one H100.", "r²SCAN vibrations in our DFT code (161 atoms): 978 s on one H100."]}